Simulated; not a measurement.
{"formula": "Ra3Y2MoO9", "space_group": "P-3m1", "property": "effective masses", "method": {"name": "r²SCAN without spin–orbit coupling or phonons, as the bare bands' conductivity masses, averaged over each edge's carriers at 300 K", "program": "The DFT code and BoltzTraP2 26.3.1"}, "notes": ["A carrier's mass is the harmonic mean over directions.", "The distance to the next band is the least at one k-point, among the states within 0.1 eV of the edge.", "Spin–orbit coupling on its heavy atoms can change the masses markedly.", "The remaining notes are on the crystal's structure and ground state.", "Nearly all the compounds of Ra from which the hull is built are copies of like elements' compounds, so a missing competing phase is likelier than usual.", "The gap in r²SCAN is typically 20 to 30% too narrow, by our tests."], "caution": "Some of these results are doubtful; see the notes after them.", "structure": {"cell": {"a": 6.092, "c": 7.446}, "sites": [["Ra", "1a", 0, 0, 0], ["Ra", "2d", "1/3", "2/3", 0.3229], ["Y", "2d", "1/3", "2/3", 0.8319], ["Mo", "1b", 0, 0, 0.5], ["O", "3e", 0.5, 0, 0], ["O", "6i", 0.1506, 0.8494, 0.6481]], "relaxed_in": "r²SCAN", "starting_structure": "a guess, made by putting other elements into another crystal's structure, with its cell estimated from like compounds, by learned potentials and a fit to DFT's volumes"}, "values": {"electron_mass_mₑ": 1.4, "electron_masses_by_direction_mₑ": {"in the ab plane": 1.1, "along c": 2.2}, "electron_density_of_states_mass_mₑ": 3.5, "effective_density_of_conduction_states_at_300_K_per_cm3": 1.7e+20, "conduction_bottom_at": "L", "distance_to_the_next_conduction_band_eV": 0.12, "hole_mass_mₑ": 3.4, "hole_masses_by_direction_mₑ": {"in the ab plane": 2.5, "along c": 14}, "hole_density_of_states_mass_mₑ": 6.7, "effective_density_of_valence_states_at_300_K_per_cm3": 4.4e+20, "valence_top_at": "A", "distance_to_the_next_valence_band_eV": 0.0}, "ground_state": {"method": "r²SCAN", "program": "dft", "energy_above_hull_meV_per_atom": 0, "magnetic_order": "none"}, "notes_on_the_results": {"notes": ["With spin–orbit coupling the valence top is at Γ, so the holes' masses may differ from these."], "on_the_method": {"known_error": "We have no test on bands as narrow as its holes', whose masses depend strongly on the functional, and whose real carriers often hop as small polarons, while in our tests the electrons' masses of 12 semiconductors were 8% off HSE06's."}}, "run_times": {"this_property": ["r²SCAN single point with band energies (15 atoms, 36 k-points, bands at 38 k-points): 30 s on 4 vCPUs (Intel Xeon).", "r²SCAN single point with band energies, 4 runs (15 atoms, 36 k-points): from 25 s to 38 s (both of those: bands at 320 k-points) on 16 vCPUs (Intel Xeon), summing to 2.0 min.", "BoltzTraP2, band interpolation and Boltzmann transport (15 atoms, 7 bands, 483 irreducible k-points): 5 s on 4 vCPUs (Intel Xeon).", "Together these used 35 vCPU-minutes."]}}